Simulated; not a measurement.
{"material": "Cmcm Sr₃Sn₂O₇(100) on I4/mcm SrS₂(112)", "family": "junctions of semiconductors and insulators", "design": {"substrate": "SrS2", "film": "Sr3Sn2O7", "fit": 1}, "method": "One abrupt interface between two stoichiometric slabs in vacuum, at 0 K, with the film strained to the substrate. Indices are on the axes of each space group's standard setting. Each crystal was relaxed beforehand in r²SCAN+rVV10 in VASP. The learned potential PET-MAD ranked its faces and endings, and with D3 chose the arrangement, and but for magnetic metals and some other magnets set the film's thinning and inner displacements and each slab's far face, which DFT holds as they are. r²SCAN+rVV10 in our DFT code (PAW, 480 eV, dipole correction) relaxed up to 6 Å on each side of the interface, and the same atoms of each slab alone, for up to three pairs of endings. The values are those of the pair with the highest work of separation less the cost of its two cuts, which is the potential's less what the bare slabs gain in DFT. Band edges are those of the unstrained bulk crystals in HSE06, plus any spin–orbit shift from r²SCAN in VASP, lined up by the atoms' potentials in each slab's middle, and followed to the interface along any field there.", "check_against_measurements": {"summary": "The valence offsets were compared with published measurements on 103 pairs, whatever face was measured, and the conduction offsets on 40, many of them derived from measured gaps. They were 0.91 and 0.93 eV off (root mean square). Half of the valence offsets were within 0.38 eV, but 19 missed by over 1 eV, and the worst by 3.9 eV. Sorted afterwards, those with a face that is said to be made neutral by a partly filled plane, or with a warning of a field, did no better than predicting no change, and those with a gap of over 6 eV were about 1.2 eV off. The work and the dipole are unchecked. About a fifth of the library was added after this comparison: most of its magnets, ordered alloys and semimetals, every crystal of over 24 atoms, and those with Pr, Nd or a noble gas.", "properties": {"valence offset": {"bar": "missed, with a mean error in a change of 0.92 eV, against a bar of 0.35 and 1.76 for predicting no change", "least_change_taken_as_resolved": "0.95 eV"}, "conduction offset": {"bar": "missed, with a mean error in a change of 0.70 eV, against a bar of 0.35 and 1.42 for predicting no change", "least_change_taken_as_resolved": "0.95 eV"}}}, "known_limit": "Our DFT code often warns that a k-mesh, which is shifted off Γ, lacks the crystal's symmetry. For 107 bulk crystals with that warning, the HSE06 gaps were within 0.1 eV of VASP's. Its effect on the slabs is untested.", "warnings": ["Nothing tests how far the two crystals would react in time, or whether this interface could be grown. Other faces, endings or oxygen contents can give very different values."], "substrate": {"formula": "SrS2", "space_group": "I4/mcm", "lattice_lengths_A": [6.103, 6.103, 7.635], "face": "(112)", "cells_in_the_ending": 1, "outer_planes_before_relaxing": "S, Sr₂S₂ at 0.7 Å, S at 1.4 Å, S at 2.9 Å", "on_the_relaxed_bare_face": "each element's outermost atom lies at a depth of 0.0 Å for S and 0.8 Å for Sr", "hse06_gap_eV": 2.38, "r2scan_rvv10_gap_without_spin_orbit_coupling_eV": 1.68, "spin_orbit_coupling_included": true, "bare_ionisation_energy_eV": 4.36, "bare_electron_affinity_eV": 1.98}, "film": {"formula": "Sr3Sn2O7", "space_group": "Cmcm", "lattice_lengths_A": [20.533, 5.791, 5.709], "face": "(100)", "cells_in_the_ending": 1, "outer_planes_before_relaxing": "Sr₂O₂, Sn₂O₂ at 1.9 Å, O₂ at 2.3 Å", "on_the_relaxed_bare_face": "each element's outermost atom lies at a depth of 0.0 Å for O, 0.2 Å for Sr and 2.0 Å for Sn", "note": "The lattice lengths are the unstrained crystal's, and the bare levels the strained film's.", "hse06_gap_eV": 4.13, "r2scan_rvv10_gap_without_spin_orbit_coupling_eV": 3.16, "spin_orbit_coupling_included": true, "bare_ionisation_energy_eV": 5.35, "bare_electron_affinity_eV": 1.22}, "fit": "3 cells of Sr₃Sn₂O₇(100) on 2 of SrS₂(112), with [010] along [11-1], in 99.5 Å² and 228 atoms; the film is strained by +0.8% and −0.5% in the plane and +0.1% along its normal", "values": {"valence_offset_eV": -2.49, "conduction_offset_eV": -0.74, "work_of_separation_J_per_m2": 0.76, "shortest_distance_across_A": 2.46, "interface_dipole_eV": -1.5, "alignment": "staggered (type II), with the lower conduction edge in Sr₃Sn₂O₇ and the higher valence edge in SrS₂"}, "standard_errors": {}, "definitions": {"valence_offset_eV": "The film's valence edge less the substrate's.", "conduction_offset_eV": "The film's conduction edge less the substrate's.", "work_of_separation_J_per_m2": "The energy to part the interface into two relaxed slabs, with the film still strained.", "shortest_distance_across_A": "The shortest distance between an atom of the substrate and one of the film.", "interface_dipole_eV": "How far joining raises the film's levels against the substrate's, from where a common vacuum level puts them."}, "search": ["the learned potential PET-MAD, with D3's dispersion, relaxed 32 placings, and has a work of separation of 0.81 J/m² for this one", "SrS₂ ends, before relaxing and in one cell of its face, in S, Sr₂S₂ at 0.7 Å, S at 1.4 Å, S at 2.9 Å", "Sr₃Sn₂O₇ ends, before relaxing and in one cell of its face, in Sr₂O₂, Sn₂O₂ at 1.9 Å, O₂ at 2.3 Å"], "other_endings": [], "bonding": "shortest distance across 2.46 Å (O–S, the film's atom first); contacts within 1.17 times their covalent radii and 0.7 Å of both atoms' shortest: O–Sr 4.0 per nm² at 2.51–2.69 Å, Sr–S 6.0 per nm² at 2.88–3.13 Å", "structure": {"cell_A": [[5.762, 0.0, 0.0], [0.0, 17.261, 0.0], [0.0, 0.0, 51.84]], "symbols": "S Sr Sr S S S S Sr Sr S S S S Sr Sr S S S S Sr Sr S S S S Sr Sr S S S S Sr Sr S S S S Sr Sr S S S S Sr Sr S S S S Sr Sr S S S S Sr Sr S S S S Sr Sr S S S S Sr Sr S S S S Sr Sr S S S S Sr Sr S S S O O Sr Sr O O Sn Sn O O Sr Sr O O O O Sn Sn O O Sr Sr O O O O Sr Sr O O Sn Sn O O Sr Sr O O O O Sn Sn O O Sr Sr O O O O Sr Sr O O Sn Sn O O Sr Sr O O O O Sn Sn O O Sr Sr O O O O Sr Sr O O Sn Sn O O Sr Sr O O O O Sn Sn O O Sr Sr O O O O Sr Sr O O Sn Sn O O Sr Sr O O O O Sn Sn O O Sr Sr O O O O Sr Sr O O Sn Sn O O Sr Sr O O O O Sn Sn O O Sr Sr O O", "substrate_atoms": 84, "positions_from_the_learned_potential_A": [[4.64, 6.47, 6.51], [0.78, 17.23, 7.33], [0.79, 4.35, 7.33], [3.7, 1.1, 7.24], [3.71, 3.22, 7.24], [3.04, 6.48, 7.88], [1.26, 2.16, 9.41], [3.38, 4.31, 10.09], [3.39, 0.01, 10.09], [0.51, 5.42, 10.11], [0.52, 7.53, 10.11], [5.45, 2.16, 10.82], [3.81, 6.47, 12.27], [0.14, 0.0, 12.97], [0.14, 4.32, 12.97], [3.02, 1.11, 12.97], [3.02, 3.21, 12.97], [2.23, 6.47, 13.66], [0.58, 2.16, 15.13], [2.67, 4.32, 15.82], [2.67, 0.0, 15.82], [5.55, 5.42, 15.82], [5.55, 7.52, 15.82], [4.76, 2.16, 16.52], [3.11, 6.47, 17.99], [5.2, 0.0, 18.68], [5.2, 4.32, 18.68], [2.32, 1.11, 18.68], [2.32, 3.21, 18.68], [1.53, 6.47, 19.38], [5.64, 2.15, 20.83], [2.11, 4.38, 21.55], [1.87, 17.26, 21.54], [4.98, 5.41, 21.53], [4.97, 7.52, 21.54], [4.05, 2.19, 22.22], [2.72, 6.48, 23.77], [4.02, 0.05, 24.5], [5.0, 4.09, 24.44], [1.18, 1.14, 24.37], [1.96, 3.1, 24.34], [0.87, 6.47, 24.72], [4.64, 15.1, 6.51], [0.78, 8.6, 7.33], [0.79, 12.98, 7.33], [3.7, 9.73, 7.24], [3.71, 11.85, 7.24], [3.04, 15.11, 7.88], [1.26, 10.79, 9.41], [3.38, 12.94, 10.09], [3.39, 8.64, 10.09], [0.51, 14.05, 10.11], [0.52, 16.16, 10.11], [5.45, 10.79, 10.82], [3.81, 15.1, 12.27], [0.14, 8.63, 12.97], [0.14, 12.95, 12.97], [3.02, 9.74, 12.97], [3.02, 11.84, 12.97], [2.23, 15.1, 13.66], [0.58, 10.79, 15.13], [2.67, 12.95, 15.82], [2.67, 8.63, 15.82], [5.55, 14.05, 15.82], [5.55, 16.16, 15.82], [4.76, 10.79, 16.52], [3.11, 15.1, 17.99], [5.2, 8.63, 18.68], [5.2, 12.95, 18.68], [2.32, 9.74, 18.68], [2.32, 11.84, 18.68], [1.53, 15.1, 19.38], [5.62, 10.79, 20.83], [1.84, 12.95, 21.53], [2.09, 8.56, 21.55], [4.73, 14.04, 21.57], [4.75, 16.16, 21.56], [4.02, 10.74, 22.2], [2.22, 15.11, 23.63], [4.97, 8.9, 24.47], [3.79, 12.81, 24.54], [1.94, 9.92, 24.34], [1.03, 11.83, 24.36], [0.65, 15.15, 25.12], [0.24, 12.45, 45.33], [2.47, 15.29, 45.33], [2.7, 12.45, 45.1], [0.01, 15.3, 45.1], [4.23, 13.87, 43.56], [4.24, 10.99, 43.58], [5.67, 12.43, 43.33], [2.8, 15.31, 43.33], [1.35, 13.87, 43.01], [1.36, 11.0, 43.03], [5.7, 15.31, 41.3], [2.77, 12.44, 41.3], [3.18, 15.32, 41.31], [5.28, 12.42, 41.31], [1.35, 13.87, 39.59], [1.35, 10.99, 39.59], [2.8, 15.31, 39.29], [5.67, 12.43, 39.29], [4.24, 13.87, 39.06], [4.23, 11.0, 39.05], [5.73, 15.31, 37.48], [2.74, 12.44, 37.48], [2.49, 15.31, 37.27], [0.21, 12.44, 37.27], [3.09, 12.44, 35.09], [5.38, 15.3, 35.09], [5.62, 12.43, 34.88], [2.85, 15.31, 34.88], [1.35, 13.87, 33.29], [1.35, 10.99, 33.3], [2.79, 12.43, 33.06], [5.68, 15.31, 33.06], [4.23, 13.87, 32.77], [4.24, 11.0, 32.77], [2.81, 15.22, 31.09], [5.68, 12.36, 31.09], [0.34, 15.38, 31.07], [2.42, 12.4, 31.02], [4.41, 13.72, 29.42], [4.04, 10.83, 29.22], [5.65, 15.36, 29.1], [2.85, 12.46, 28.98], [1.5, 14.03, 28.83], [1.23, 11.15, 28.62], [2.79, 15.41, 27.26], [0.05, 12.77, 27.21], [5.17, 15.27, 27.16], [3.29, 12.59, 26.94], [0.24, 0.94, 45.33], [2.47, 3.78, 45.33], [2.7, 0.94, 45.1], [0.01, 3.79, 45.1], [4.23, 2.36, 43.56], [4.24, 16.74, 43.58], [5.67, 0.92, 43.33], [2.8, 3.8, 43.33], [1.35, 2.37, 43.01], [1.36, 16.75, 43.03], [5.7, 3.8, 41.3], [2.77, 0.93, 41.3], [3.18, 3.81, 41.31], [5.28, 0.91, 41.31], [1.35, 2.36, 39.59], [1.35, 16.75, 39.59], [2.8, 3.8, 39.29], [5.67, 0.92, 39.29], [4.24, 2.37, 39.06], [4.23, 16.75, 39.05], [5.73, 3.8, 37.48], [2.74, 0.93, 37.48], [2.49, 3.8, 37.27], [0.21, 0.93, 37.27], [3.09, 0.93, 35.09], [5.38, 3.8, 35.09], [5.62, 0.93, 34.88], [2.85, 3.8, 34.88], [1.35, 2.36, 33.29], [1.35, 16.75, 33.3], [2.79, 0.92, 33.06], [5.68, 3.8, 33.06], [4.23, 2.37, 32.77], [4.24, 16.75, 32.77], [2.8, 3.72, 31.05], [5.67, 0.89, 31.09], [0.29, 3.8, 31.02], [2.42, 1.07, 31.0], [4.48, 2.16, 29.26], [4.08, 16.62, 29.47], [5.65, 3.81, 28.98], [2.86, 0.94, 28.97], [1.57, 2.55, 28.6], [1.24, 16.91, 28.78], [2.67, 4.23, 27.11], [0.02, 1.06, 27.23], [5.22, 3.86, 26.93], [3.35, 0.64, 26.95], [0.24, 6.69, 45.33], [2.47, 9.53, 45.33], [2.7, 6.69, 45.1], [0.01, 9.54, 45.1], [4.23, 8.11, 43.56], [4.24, 5.24, 43.58], [5.67, 6.68, 43.33], [2.8, 9.56, 43.33], [1.35, 8.12, 43.01], [1.36, 5.24, 43.03], [5.7, 9.56, 41.3], [2.77, 6.68, 41.3], [3.18, 9.56, 41.31], [5.28, 6.67, 41.31], [1.35, 8.12, 39.59], [1.35, 5.24, 39.59], [2.8, 9.56, 39.29], [5.67, 6.68, 39.29], [4.24, 8.12, 39.06], [4.23, 5.24, 39.05], [5.73, 9.55, 37.48], [2.74, 6.68, 37.48], [2.49, 9.55, 37.27], [0.21, 6.68, 37.27], [3.09, 6.69, 35.09], [5.38, 9.55, 35.09], [5.62, 6.68, 34.88], [2.85, 9.55, 34.88], [1.35, 8.12, 33.29], [1.35, 5.24, 33.3], [2.79, 6.68, 33.06], [5.68, 9.56, 33.06], [4.23, 8.12, 32.77], [4.24, 5.24, 32.77], [2.8, 9.55, 31.08], [5.65, 6.6, 31.09], [0.28, 9.73, 31.02], [2.38, 6.69, 31.07], [4.36, 8.02, 29.44], [4.08, 5.11, 29.33], [5.64, 9.6, 28.99], [2.79, 6.72, 29.1], [1.44, 8.27, 28.89], [1.2, 5.39, 28.83], [2.75, 9.54, 27.26], [5.56, 6.79, 27.39], [5.24, 9.32, 26.95], [3.13, 6.75, 27.13]], "relaxed_positions_A": [[4.64, 6.47, 6.51], [0.78, 17.23, 7.33], [0.79, 4.35, 7.33], [3.7, 1.1, 7.24], [3.71, 3.22, 7.24], [3.04, 6.48, 7.88], [1.26, 2.16, 9.41], [3.38, 4.31, 10.09], [3.39, 0.01, 10.09], [0.51, 5.42, 10.11], [0.52, 7.53, 10.11], [5.45, 2.16, 10.82], [3.81, 6.47, 12.27], [0.14, 0.0, 12.97], [0.14, 4.32, 12.97], [3.02, 1.11, 12.97], [3.02, 3.21, 12.97], [2.23, 6.47, 13.66], [0.58, 2.16, 15.13], [2.67, 4.32, 15.82], [2.67, 0.0, 15.82], [5.55, 5.42, 15.82], [5.55, 7.52, 15.82], [4.76, 2.16, 16.52], [3.11, 6.47, 17.99], [5.2, 0.0, 18.68], [5.2, 4.32, 18.68], [2.32, 1.11, 18.68], [2.32, 3.21, 18.68], [1.53, 6.47, 19.38], [5.65, 2.15, 20.84], [2.11, 4.38, 21.53], [1.87, 17.26, 21.52], [4.98, 5.42, 21.54], [4.97, 7.53, 21.54], [4.05, 2.19, 22.22], [2.74, 6.48, 23.79], [4.04, 0.04, 24.45], [5.01, 4.09, 24.42], [1.19, 1.15, 24.4], [1.97, 3.11, 24.35], [0.87, 6.47, 24.73], [4.64, 15.1, 6.51], [0.78, 8.6, 7.33], [0.79, 12.98, 7.33], [3.7, 9.73, 7.24], [3.71, 11.85, 7.24], [3.04, 15.11, 7.88], [1.26, 10.79, 9.41], [3.38, 12.94, 10.09], [3.39, 8.64, 10.09], [0.51, 14.05, 10.11], [0.52, 16.16, 10.11], [5.45, 10.79, 10.82], [3.81, 15.1, 12.27], [0.14, 8.63, 12.97], [0.14, 12.95, 12.97], [3.02, 9.74, 12.97], [3.02, 11.84, 12.97], [2.23, 15.1, 13.66], [0.58, 10.79, 15.13], [2.67, 12.95, 15.82], [2.67, 8.63, 15.82], [5.55, 14.05, 15.82], [5.55, 16.16, 15.82], [4.76, 10.79, 16.52], [3.11, 15.1, 17.99], [5.2, 8.63, 18.68], [5.2, 12.95, 18.68], [2.32, 9.74, 18.68], [2.32, 11.84, 18.68], [1.53, 15.1, 19.38], [5.62, 10.78, 20.83], [1.84, 12.95, 21.51], [2.09, 8.56, 21.53], [4.74, 14.04, 21.58], [4.75, 16.15, 21.57], [4.01, 10.74, 22.2], [2.22, 15.1, 23.62], [4.98, 8.9, 24.44], [3.81, 12.81, 24.51], [1.95, 9.9, 24.36], [1.03, 11.81, 24.39], [0.66, 15.14, 25.09], [0.24, 12.45, 45.34], [2.47, 15.28, 45.34], [2.7, 12.45, 45.11], [0.01, 15.3, 45.11], [4.23, 13.87, 43.57], [4.24, 10.99, 43.59], [5.67, 12.43, 43.34], [2.8, 15.31, 43.34], [1.35, 13.87, 43.02], [1.36, 11.0, 43.03], [5.7, 15.31, 41.31], [2.77, 12.44, 41.31], [3.18, 15.32, 41.32], [5.28, 12.42, 41.32], [1.35, 13.87, 39.6], [1.35, 10.99, 39.6], [2.8, 15.31, 39.3], [5.67, 12.43, 39.3], [4.23, 13.87, 39.07], [4.23, 11.0, 39.06], [5.73, 15.31, 37.49], [2.74, 12.44, 37.49], [2.49, 15.31, 37.28], [0.21, 12.44, 37.28], [3.09, 12.44, 35.1], [5.37, 15.3, 35.1], [5.62, 12.43, 34.89], [2.84, 15.31, 34.89], [1.35, 13.87, 33.3], [1.35, 10.99, 33.31], [2.79, 12.43, 33.07], [5.68, 15.31, 33.07], [4.23, 13.87, 32.78], [4.23, 11.0, 32.78], [2.81, 15.22, 31.08], [5.68, 12.36, 31.09], [0.33, 15.38, 31.08], [2.42, 12.4, 31.03], [4.4, 13.72, 29.45], [4.04, 10.84, 29.25], [5.64, 15.36, 29.12], [2.84, 12.47, 28.99], [1.5, 14.04, 28.84], [1.23, 11.16, 28.65], [2.77, 15.42, 27.24], [0.04, 12.77, 27.2], [5.15, 15.27, 27.19], [3.28, 12.59, 26.96], [0.24, 0.94, 45.34], [2.47, 3.78, 45.34], [2.7, 0.94, 45.11], [0.01, 3.79, 45.11], [4.23, 2.36, 43.57], [4.24, 16.74, 43.59], [5.67, 0.92, 43.34], [2.8, 3.8, 43.34], [1.35, 2.37, 43.02], [1.36, 16.75, 43.03], [5.7, 3.8, 41.31], [2.77, 0.93, 41.31], [3.18, 3.81, 41.32], [5.28, 0.91, 41.32], [1.35, 2.36, 39.6], [1.35, 16.75, 39.6], [2.8, 3.8, 39.3], [5.67, 0.92, 39.3], [4.23, 2.37, 39.07], [4.23, 16.75, 39.06], [5.73, 3.8, 37.49], [2.74, 0.93, 37.49], [2.49, 3.8, 37.28], [0.21, 0.93, 37.28], [3.09, 0.93, 35.1], [5.37, 3.8, 35.1], [5.62, 0.93, 34.89], [2.84, 3.8, 34.89], [1.35, 2.36, 33.3], [1.35, 16.75, 33.31], [2.79, 0.92, 33.07], [5.68, 3.8, 33.07], [4.23, 2.37, 32.78], [4.23, 16.75, 32.78], [2.8, 3.72, 31.05], [5.67, 0.89, 31.09], [0.28, 3.8, 31.03], [2.42, 1.08, 31.02], [4.47, 2.18, 29.28], [4.08, 16.63, 29.5], [5.65, 3.82, 28.99], [2.86, 0.94, 28.98], [1.56, 2.56, 28.63], [1.23, 16.92, 28.81], [2.67, 4.23, 27.11], [0.01, 1.07, 27.23], [5.23, 3.86, 26.95], [3.34, 0.65, 26.98], [0.24, 6.69, 45.34], [2.47, 9.53, 45.34], [2.7, 6.69, 45.11], [0.01, 9.54, 45.11], [4.23, 8.11, 43.57], [4.24, 5.24, 43.59], [5.67, 6.68, 43.34], [2.8, 9.56, 43.34], [1.35, 8.12, 43.02], [1.36, 5.24, 43.03], [5.7, 9.56, 41.31], [2.77, 6.68, 41.31], [3.18, 9.56, 41.32], [5.28, 6.67, 41.32], [1.35, 8.12, 39.6], [1.35, 5.24, 39.6], [2.8, 9.56, 39.3], [5.67, 6.68, 39.3], [4.23, 8.12, 39.07], [4.23, 5.24, 39.06], [5.73, 9.55, 37.49], [2.74, 6.68, 37.49], [2.49, 9.55, 37.28], [0.21, 6.68, 37.28], [3.09, 6.69, 35.1], [5.37, 9.55, 35.1], [5.62, 6.68, 34.89], [2.84, 9.55, 34.89], [1.35, 8.12, 33.3], [1.35, 5.24, 33.31], [2.79, 6.68, 33.07], [5.68, 9.56, 33.07], [4.23, 8.12, 32.78], [4.23, 5.24, 32.78], [2.79, 9.55, 31.08], [5.65, 6.6, 31.08], [0.28, 9.72, 31.04], [2.38, 6.7, 31.09], [4.35, 8.03, 29.46], [4.09, 5.12, 29.35], [5.64, 9.6, 29.0], [2.78, 6.73, 29.12], [1.44, 8.28, 28.9], [1.19, 5.39, 28.85], [2.75, 9.55, 27.25], [5.56, 6.79, 27.38], [5.24, 9.32, 26.97], [3.13, 6.75, 27.16]], "largest_force_eV_per_A": 0.059}, "run_times": ["structure search with the learned potential PET-MAD and D3 (228 atoms): 671 s on 16 vCPUs (AMD EPYC).", "r²SCAN+rVV10 potentials and edges of a bulk crystal in our DFT code, 2 runs (6 to 24 atoms): 5 to 11 s each on 16 vCPUs (AMD EPYC).", "HSE06 band edges of a bulk crystal in our DFT code (6 atoms): 10 s on 16 vCPUs (AMD EPYC).", "HSE06 band edges of a bulk crystal in our DFT code (24 atoms): 8 s on 60 vCPUs (AMD EPYC).", "r²SCAN+rVV10 relaxation of a slab in our DFT code, 3 runs (84 to 228 atoms): 100 to 2,652 s each on 16 vCPUs (AMD EPYC, Intel Xeon).", "r²SCAN+rVV10 single point of a slab in our DFT code, 3 runs (84 to 228 atoms): 44 to 493 s each on 16 vCPUs (AMD EPYC, Intel Xeon)."]}